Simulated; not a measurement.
{"series": "Pairs of Si on a site of Zr with a defect on a site of O in monoclinic ZrO2, at the charge -1", "what_changes": "the partner", "about": "These values are gathered from the members' own records, and the series may have further members that aren't given here. A pair of members is compared in the methods that have both. The methods disagree on it if two put it in opposite orders, each by more than any stated margin, and it's otherwise too close to tell if one is within that margin. Signs are counted likewise. A percentage is null where the mean size is within the margin. Agreement between methods doesn't show that they're right.", "quantities": [{"quantity": "the relaxation volume with the Fermi level tied to the valence band's edge, in Å³", "methods_and_checks": ["Plane-wave PAW DFT, from supercells' stresses, with each method on its own lattice. Against measurements, and as a share of their mean size, HSE06 missed the volumes of 12 dopants in Si, Ge, GaAs and diamond by 20% on average, the pressure shifts of 16 levels in Si, Ge, GaAs and InP by 19%, and the traceless dipoles of 6 defects in Si and diamond by 26%, with every clear sign right. Most of those levels' shifts are largely the band's own. No other host was checked, and so no oxide or nitride."], "members": [{"member": "Cl on a site of O", "HSE06": 4.7, "DD-r²SCAN": 5.9, "r²SCAN": 6.4}, {"member": "F on a site of O", "HSE06": 7.7, "DD-r²SCAN": 10.2, "r²SCAN": 9.8}, {"member": "N on a site of O", "HSE06": 2.5, "DD-r²SCAN": 5.8, "r²SCAN": 5.5}, {"member": "a vacancy of O", "HSE06": 2.6, "DD-r²SCAN": 5.0, "r²SCAN": 4.7}], "agreement": {"margin": 0.7, "all methods": {"on_each_member's_sign": {"agree": 4, "disagree": 0}, "on_each_pair's_order": {"agree": 4, "disagree": 0, "too_close_to_tell": 2}}, "DD-r²SCAN against HSE06": {"on_each_member's_sign": {"agree": 4, "disagree": 0}, "on_each_pair's_order": {"agree": 4, "disagree": 0, "too_close_to_tell": 2}, "mean_difference": 2.35, "mean_absolute_difference_as_percent_of_the_mean_size": 53.7, "mean_absolute_difference_in_changes_between_members_as_percent_of_their_mean_size": 36.2}, "r²SCAN against HSE06": {"on_each_member's_sign": {"agree": 4, "disagree": 0}, "on_each_pair's_order": {"agree": 5, "disagree": 0, "too_close_to_tell": 1}, "mean_difference": 2.23, "mean_absolute_difference_as_percent_of_the_mean_size": 50.9, "mean_absolute_difference_in_changes_between_members_as_percent_of_their_mean_size": 22.0}}}]}